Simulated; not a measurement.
{"material": "Pm-3m KMnF₃(100) on Amm2 BaTiO₃(100)", "family": "junctions of semiconductors and insulators", "design": {"substrate": "BaTiO3 Amm2", "film": "KMnF3", "fit": 1}, "method": "One abrupt interface between two stoichiometric slabs in vacuum, at 0 K, with the film strained to the substrate. Indices are on the axes of each space group's standard setting. Each crystal was relaxed beforehand in r²SCAN+rVV10 in VASP. The learned potential PET-MAD ranked its faces and endings, and with D3 chose the arrangement, and but for magnetic metals and some other magnets set the film's thinning and inner displacements and each slab's far face, which DFT holds as they are. r²SCAN+rVV10 in our DFT code (PAW, 480 eV, dipole correction) relaxed up to 6 Å on each side of the interface, and the same atoms of each slab alone, for up to three pairs of endings. The values are those of the pair with the highest work of separation less the cost of its two cuts, which is the potential's less what the bare slabs gain in DFT. Band edges are those of the unstrained bulk crystals in HSE06, plus any spin–orbit shift from r²SCAN in VASP, lined up by the atoms' potentials in each slab's middle, and followed to the interface along any field there.", "check_against_measurements": {"summary": "The valence offsets were compared with published measurements on 103 pairs, whatever face was measured, and the conduction offsets on 40, many of them derived from measured gaps. They were 0.91 and 0.93 eV off (root mean square). Half of the valence offsets were within 0.38 eV, but 19 missed by over 1 eV, and the worst by 3.9 eV. Sorted afterwards, those with a face that is said to be made neutral by a partly filled plane, or with a warning of a field, did no better than predicting no change, and those with a gap of over 6 eV were about 1.2 eV off. The work and the dipole are unchecked. About a fifth of the library was added after this comparison: most of its magnets, ordered alloys and semimetals, every crystal of over 24 atoms, and those with Pr, Nd or a noble gas.", "properties": {"valence offset": {"bar": "missed, with a mean error in a change of 0.92 eV, against a bar of 0.35 and 1.76 for predicting no change", "least_change_taken_as_resolved": "0.95 eV"}, "conduction offset": {"bar": "missed, with a mean error in a change of 0.70 eV, against a bar of 0.35 and 1.42 for predicting no change", "least_change_taken_as_resolved": "0.95 eV"}}}, "known_limit": "Our DFT code often warns that a k-mesh, which is shifted off Γ, lacks the crystal's symmetry. For 107 bulk crystals with that warning, the HSE06 gaps were within 0.1 eV of VASP's. Its effect on the slabs is untested.", "warnings": ["HSE06 can miss a magnet's gap by over 1 eV. It makes those of iron(III)'s and chromium(III)'s oxides too wide, and those of manganese(II)'s compounds too narrow.", "Nothing tests how far the two crystals would react in time, or whether this interface could be grown. Other faces, endings or oxygen contents can give very different values."], "substrate": {"formula": "BaTiO3", "space_group": "Amm2", "lattice_lengths_A": [3.972, 5.668, 5.683], "face": "(100)", "cells_in_the_ending": 1, "outer_planes_before_relaxing": "TiO₂, BaO at 2.0 Å", "on_the_relaxed_bare_face": "each element's outermost atom lies at a depth of 0.0 Å for O, 0.1 Å for Ti and 1.9 Å for Ba", "hse06_gap_eV": 3.52, "r2scan_rvv10_gap_without_spin_orbit_coupling_eV": 2.44, "spin_orbit_coupling_included": true, "bare_ionisation_energy_eV": 7.51, "bare_electron_affinity_eV": 4.0}, "film": {"formula": "KMnF3", "space_group": "Pm-3m", "lattice_lengths_A": [4.153, 4.153, 4.153], "face": "(100)", "cells_in_the_ending": 1, "outer_planes_before_relaxing": "K₂F₂, Mn₂F₄ at 2.1 Å", "on_the_relaxed_bare_face": "each element's outermost atom lies at a depth of 0.0 Å for F, 0.2 Å for K and 2.1 Å for Mn", "space_group_note": "The group is that without the spins. The cell was relaxed in a magnetic order of lower symmetry.", "note": "The lattice lengths are the unstrained crystal's, and the bare levels the strained film's.", "hse06_gap_eV": 5.08, "r2scan_rvv10_gap_without_spin_orbit_coupling_eV": 3.21, "spin_orbit_coupling_included": false, "bare_ionisation_energy_eV": 4.99, "bare_electron_affinity_eV": -0.08}, "fit": "1 cell of KMnF₃(100) on 2 of BaTiO₃(100), with [01-1] along [010], in 32.2 Å² and 100 atoms; the film is strained by −3.2% and −3.5% in the plane and +3.3% along its normal", "values": {"valence_offset_eV": 0.55, "conduction_offset_eV": 2.12, "work_of_separation_J_per_m2": 1.76, "shortest_distance_across_A": 2.04, "interface_dipole_eV": -1.96, "alignment": "staggered (type II), with the lower conduction edge in BaTiO₃ and the higher valence edge in KMnF₃"}, "standard_errors": {}, "definitions": {"valence_offset_eV": "The film's valence edge less the substrate's.", "conduction_offset_eV": "The film's conduction edge less the substrate's.", "work_of_separation_J_per_m2": "The energy to part the interface into two relaxed slabs, with the film still strained.", "shortest_distance_across_A": "The shortest distance between an atom of the substrate and one of the film.", "interface_dipole_eV": "How far joining raises the film's levels against the substrate's, from where a common vacuum level puts them."}, "search": ["the learned potential PET-MAD, with D3's dispersion, relaxed 32 placings of 4 pairs of endings, and has a work of separation of 1.75 J/m² for this one", "BaTiO₃ ends, before relaxing and in one cell of its face, in TiO₂, BaO at 2.0 Å", "KMnF₃ ends, before relaxing and in one cell of its face, in K₂F₂, Mn₂F₄ at 2.1 Å", "the potential has no spin, and was given Zn in place of Mn"], "other_endings": ["in the same DFT with BaTiO₃ ending in BaO, TiO₂ at 2.0 Å and KMnF₃ ending in Mn₂F₄, K₂F₂ at 2.1 Å, which ranks 0.11 J/m² behind: valence offset +0.48 eV, conduction offset +2.04 eV, dipole +2.12 eV and work of separation 1.65 J/m², with a bare ionisation energy of 3.91 eV for BaTiO₃, a bare ionisation energy of 5.55 eV for KMnF₃ and Mn–O nearest across (its joined cell's furthest atom, of F, moved 0.16 Å; less sure, for a field in a slab)", "in the same DFT with KMnF₃ ending in Mn₂F₄, K₂F₂ at 2.1 Å, which ranks 0.31 J/m² behind: valence offset +1.41 eV, conduction offset +2.98 eV, dipole −0.55 eV and work of separation 1.46 J/m², with a bare ionisation energy of 5.55 eV for KMnF₃ and F–Ti nearest across (its joined cell's furthest atom, of F, moved 0.43 Å; less sure, for a field in a slab)"], "bonding": "shortest distance across 2.04 Å (F–Ti, the film's atom first); contacts within 1.17 times their covalent radii and 0.7 Å of both atoms' shortest: F–Ti 6.2 per nm² at 2.04 Å, K–O 24.8 per nm² at 2.81–2.86 Å", "magnetism": ["bulk KMnF₃ is antiferromagnetic, with 4.6 µB on Mn, which came lowest from 4 collinear starts in VASP's r²SCAN before it was relaxed, by 16 meV for each magnetic atom; longer and non-collinear orders weren't tried, and the real crystal's may differ", "in our DFT code's spheres, which differ from VASP's, its magnetic atoms nearest the interface have 4.1 µB on Mn, against 4.1 µB on Mn at the bare face; inside the slab they have 4.1 µB on Mn", "KMnF₃'s cells are counted as magnetic ones, and its slab's moments needn't cancel", "with spins started as in the bulk, the joined cell has 0.0 µB, and its parts 0.0"], "moments_of_the_structures_atoms_bohr_magnetons": [-0.0, -0.0, -0.0, 0.0, 0.0, 0.0, 0.0, -0.0, -0.0, -0.0, -0.0, 0.0, -0.0, -0.0, -0.0, 0.0, -0.0, -0.0, -0.0, -0.0, -0.0, -0.0, -0.01, 0.0, 0.0, -0.0, 0.0, -0.0, 0.0, 0.0, 0.0, 0.0, -0.0, 0.0, 0.0, -0.0, -0.0, 0.0, 0.0, 0.0, -0.0, 0.0, 0.0, 0.0, 0.0, 0.0, 0.0, 0.01, -0.0, -0.0, 4.03, -0.0, 0.0, -4.03, -0.0, -0.0, 0.0, -0.01, -0.0, 0.01, 4.07, 0.0, 0.0, -4.07, 0.0, -0.0, 0.0, -0.01, -0.0, 0.01, 4.08, 0.0, 0.0, -4.08, -0.0, -0.0, -0.0, -0.0, -0.0, 0.0, 4.08, 0.0, 0.0, -4.08, -0.0, -0.0, 0.0, 0.0, -0.0, -0.0, 4.08, -0.0, -0.0, -4.08, 0.0, 0.0, 0.0, -0.03, -0.0, 0.03], "structure": {"cell_A": [[-4.003, 4.013, 0.0], [-4.024, -4.013, 0.0], [0.0, 0.0, 51.84]], "symbols": "Ba O Ti O O Ba O Ti O O Ba O Ti O O Ba O Ti O O Ba O Ti O O Ba O Ti O O Ba O Ti O O Ba O Ti O O Ba O Ti O O Ba O Ti O O Mn F F Mn F F K F K F Mn F F Mn F F K F K F Mn F F Mn F F K F K F Mn F F Mn F F K F K F Mn F F Mn F F K F K F", "substrate_atoms": 50, "positions_from_the_learned_potential_A": [[-4.01, -0.0, 6.76], [-5.97, -1.95, 6.71], [-2.03, 1.97, 8.6], [-1.97, 0.07, 8.62], [-3.94, 2.05, 8.62], [-4.01, 0.0, 10.65], [-5.97, -1.95, 10.64], [-2.04, 1.97, 12.61], [-1.96, 0.08, 12.61], [-3.93, 2.06, 12.61], [-4.01, 0.01, 14.6], [-5.97, -1.95, 14.6], [-2.04, 1.97, 16.59], [-1.96, 0.08, 16.59], [-3.93, 2.06, 16.59], [-4.01, 0.01, 18.57], [-5.97, -1.95, 18.57], [-2.06, 1.95, 20.56], [-1.95, 0.1, 20.55], [-3.91, 2.06, 20.55], [-4.01, -0.0, 22.59], [-5.96, -1.94, 22.53], [-2.07, 1.94, 24.47], [-1.94, 0.12, 24.52], [-3.89, 2.08, 24.52], [-8.02, -0.0, 6.76], [-1.96, -1.95, 6.71], [-6.04, 1.97, 8.6], [-5.98, 0.07, 8.62], [-3.95, -1.97, 8.62], [-8.02, 0.0, 10.65], [-1.96, -1.95, 10.64], [-6.06, 1.97, 12.61], [-5.97, 0.08, 12.61], [-3.94, -1.96, 12.61], [-8.02, 0.01, 14.6], [-5.96, 2.06, 14.6], [-6.06, 1.97, 16.59], [-5.97, 0.08, 16.59], [-3.94, -1.96, 16.59], [-8.02, 0.01, 18.57], [-5.96, 2.06, 18.57], [-6.07, 1.95, 20.56], [-5.96, 0.1, 20.55], [-3.92, -1.95, 20.55], [-0.0, -0.0, 22.59], [-1.95, -1.94, 22.53], [-2.08, -2.08, 24.47], [-5.95, 0.12, 24.52], [-3.9, -1.94, 24.52], [-1.95, -1.93, 45.06], [-3.94, 2.08, 45.13], [-1.94, 0.07, 45.13], [-5.96, -1.93, 45.06], [-3.96, -1.94, 45.13], [-5.96, 0.07, 45.13], [-3.94, 0.07, 43.12], [-5.96, -1.94, 43.06], [-3.95, -3.94, 43.13], [-1.95, -1.94, 43.06], [-5.96, -1.94, 41.04], [-3.95, -1.94, 41.05], [-5.95, 0.07, 41.05], [-1.94, -1.94, 41.04], [-3.94, 2.08, 41.05], [-1.94, 0.07, 41.05], [-7.96, 0.07, 39.03], [-5.94, 2.08, 39.03], [-3.94, 0.07, 39.03], [-5.96, -1.94, 39.03], [-5.94, 2.08, 36.88], [-3.94, 2.08, 36.88], [-1.94, 0.07, 36.88], [-5.96, -1.94, 36.88], [-3.95, -1.94, 36.88], [-5.95, 0.07, 36.88], [-3.94, 0.07, 34.74], [-5.96, -1.94, 34.74], [-7.96, 0.07, 34.74], [-5.94, 2.08, 34.74], [-5.96, -1.94, 32.59], [-3.95, -1.94, 32.59], [-5.95, 0.07, 32.59], [-5.94, 2.08, 32.59], [-3.94, 2.08, 32.59], [-1.94, 0.07, 32.59], [-7.95, 0.07, 30.6], [-5.94, 2.07, 30.56], [-3.94, 0.07, 30.6], [-5.96, -1.94, 30.56], [-1.95, -1.94, 28.56], [-3.94, 2.07, 28.54], [-1.95, 0.07, 28.54], [-5.96, -1.94, 28.55], [-3.95, -1.95, 28.54], [-5.96, 0.07, 28.54], [-3.97, 0.04, 26.57], [-5.93, -1.91, 26.5], [-3.98, -3.97, 26.57], [-1.92, -1.91, 26.5]], "relaxed_positions_A": [[-4.01, -0.0, 6.76], [-5.97, -1.95, 6.71], [-2.03, 1.97, 8.6], [-1.97, 0.07, 8.62], [-3.94, 2.05, 8.62], [-4.01, 0.0, 10.65], [-5.97, -1.95, 10.64], [-2.04, 1.97, 12.61], [-1.96, 0.08, 12.61], [-3.93, 2.06, 12.61], [-4.01, 0.01, 14.6], [-5.97, -1.95, 14.6], [-2.04, 1.97, 16.59], [-1.96, 0.08, 16.59], [-3.93, 2.06, 16.59], [-4.01, 0.01, 18.57], [-5.97, -1.95, 18.57], [-2.06, 1.95, 20.54], [-1.95, 0.09, 20.55], [-3.92, 2.06, 20.55], [-4.01, 0.0, 22.56], [-5.96, -1.94, 22.53], [-2.07, 1.94, 24.45], [-1.94, 0.12, 24.51], [-3.89, 2.08, 24.51], [-8.02, -0.0, 6.76], [-1.96, -1.95, 6.71], [-6.04, 1.97, 8.6], [-5.98, 0.07, 8.62], [-3.95, -1.97, 8.62], [-8.02, 0.0, 10.65], [-1.96, -1.95, 10.64], [-6.06, 1.97, 12.61], [-5.97, 0.08, 12.61], [-3.94, -1.96, 12.61], [-8.02, 0.01, 14.6], [-5.96, 2.06, 14.6], [-6.06, 1.97, 16.59], [-5.97, 0.08, 16.59], [-3.94, -1.96, 16.59], [-8.02, 0.01, 18.57], [-5.96, 2.06, 18.57], [-6.07, 1.95, 20.54], [-5.97, 0.09, 20.55], [-3.93, -1.95, 20.55], [0.0, 0.0, 22.56], [-1.95, -1.94, 22.53], [-2.08, -2.07, 24.45], [-5.95, 0.12, 24.51], [-3.9, -1.94, 24.51], [-1.95, -1.94, 45.31], [-3.95, 2.07, 45.38], [-1.94, 0.07, 45.39], [-5.96, -1.94, 45.31], [-3.96, -1.94, 45.38], [-5.96, 0.07, 45.39], [-3.95, 0.07, 43.38], [-5.96, -1.94, 43.32], [-3.96, -3.95, 43.38], [-1.95, -1.94, 43.32], [-5.96, -1.94, 41.3], [-3.96, -1.94, 41.3], [-5.96, 0.07, 41.3], [-1.95, -1.94, 41.3], [-3.94, 2.07, 41.31], [-1.94, 0.07, 41.3], [-7.96, 0.07, 39.28], [-5.95, 2.07, 39.28], [-3.95, 0.07, 39.28], [-5.96, -1.94, 39.28], [-5.95, 2.07, 37.14], [-3.94, 2.07, 37.14], [-1.94, 0.07, 37.14], [-5.96, -1.94, 37.14], [-3.95, -1.94, 37.14], [-5.95, 0.07, 37.14], [-3.95, 0.07, 34.99], [-5.96, -1.94, 34.99], [-7.96, 0.07, 34.99], [-5.95, 2.07, 34.99], [-5.96, -1.94, 32.85], [-3.95, -1.94, 32.85], [-5.95, 0.07, 32.85], [-5.95, 2.07, 32.85], [-3.94, 2.07, 32.85], [-1.94, 0.07, 32.85], [-7.96, 0.07, 30.72], [-5.95, 2.07, 30.73], [-3.95, 0.07, 30.72], [-5.96, -1.94, 30.73], [-1.95, -1.94, 28.6], [-3.94, 2.07, 28.62], [-1.96, 0.06, 28.62], [-5.96, -1.94, 28.6], [-3.95, -1.96, 28.62], [-5.95, 0.06, 28.62], [-3.98, 0.04, 26.51], [-5.93, -1.91, 26.47], [-3.99, -3.98, 26.51], [-1.91, -1.91, 26.47]], "largest_force_eV_per_A": 0.07}, "notes_on_the_results": {"warnings": ["Alone, the slab of KMnF₃ carries a field, by which its bare levels were moved 0.14 eV.", "In the slab of KMnF₃, the elements' potentials have shifted from the bulk's by amounts that differ by 0.35 eV, and their mean places its edges."]}, "run_times": ["structure search with the learned potential PET-MAD and D3 (100 atoms): 158 s on 16 vCPUs (AMD EPYC).", "r²SCAN+rVV10 potentials and edges of a bulk crystal in our DFT code, 2 runs (5 to 10 atoms): 7 to 17 s each on 16 vCPUs (AMD EPYC, Intel Xeon).", "HSE06 band edges of a bulk crystal in our DFT code, 2 runs (5 to 10 atoms): 19 to 36 s each on 16 vCPUs (Intel Xeon).", "r²SCAN+rVV10 relaxation of a slab in our DFT code, 7 runs (50 to 100 atoms): 64 to 1,787 s each on 16 vCPUs (Intel Xeon).", "r²SCAN+rVV10 single point of a slab in our DFT code, 7 runs (50 to 100 atoms): 32 to 256 s each on 16 vCPUs (Intel Xeon)."]}